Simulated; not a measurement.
{"formula": "KBa2TcO6", "space_group": "P2_1/c", "property": "Bader charges", "method": {"name": "r²SCAN, with Bader's analysis of the density", "program": "our DFT code", "known_error": "In our tests on over 100 crystals, our DFT code's and VASP's mean charges of an element differed by 0.01 e in the median, and by about 0.3 e at most, in perchlorates, where our DFT code's match a calculation with all the electrons."}, "notes": ["A Bader charge is not an oxidation state: in a salt it's usually smaller, and in an alloy it also counts how the atoms share the space.", "Our own script averages the atoms' charges, and gives any maximum of the density on a bond between two like atoms of a non-metal or metalloid to those atoms.", "The remaining notes are on the crystal's structure and ground state.", "The gap in r²SCAN is typically 20 to 30% too narrow, by our tests."], "values": {"mean_charges_e": {"K": 0.82, "Ba": 1.63, "Tc": 2.74, "O": -1.14}, "mean_basin_volumes_Å3": {"K": 16.7, "Ba": 24.3, "Tc": 8.3, "O": 14.7}}, "structure": {"cell": {"a": 6.008, "b": 6.268, "c": 10.486, "beta": 124.96}, "sites": [["K", "2a", 0, 0, 0], ["Ba", "4e", 0.2361, 0.0505, 0.747], ["Tc", "2d", 0.5, 0, 0.5], ["O", "4e", 0.2078, 0.1652, 0.4636], ["O", "4e", 0.287, 0.748, 0.9467], ["O", "4e", 0.3757, 0.036, 0.2914]], "relaxed_in": "r²SCAN", "starting_structure": "a guess, made by putting other elements into another crystal's structure, and relaxing or resizing it with learned potentials"}, "ground_state": {"method": "r²SCAN", "program": "our DFT code", "energy_above_hull_meV_per_atom": 4, "magnetic_order": "none"}, "run_times": {"this_property": ["Our DFT code, r²SCAN single point with Bader charges (20 atoms, 120 k-points): 23 s on 16 vCPUs (Intel Xeon)."]}}